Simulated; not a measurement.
{"film": "amorphous In–Ga oxide (In:Ga = 1:1)", "defect": "one F in place of an O", "series": "F atoms in place of O in amorphous In–Ga oxide (In:Ga = 1:1), from site to site", "method": "Plane-wave PAW DFT in our DFT code, at the one k-point (¼, ¼, ¼) and at the film's own fixed lattice. r²SCAN found the structures, with the middle of a smooth cutoff at 330 eV in the searches and then at 540 eV. HSE06, DD-PBE0 and HISS are single points at those structures, at 510 eV. DD-PBE0 has 1/ε∞ = 0.275 of exact exchange, by the film's calculated ε∞, and HISS is a double range-separated hybrid. An even number of electrons was relaxed without spin, and then tested for a lower magnetic state in r²SCAN, but not in the hybrids. \"HSE06, relaxed\" is no single point, but has each structure converged again in HSE06. At each charge DFT relaxed starting structures about the site. Where a first round of those gave a form of the wanted sort, with an even number of electrons, a learned potential proposed more. The lowest form of that sort was taken, which needn't be the lowest in the cell. Where hops were searched, it then settled, step by step, into any lower minimum that it reaches with its charge kept, either over less than 0.2 eV or, if that minimum is no hop away, by a way no higher than its lowest hop. The film wasn't annealed about it. At +1 it's the ion F⁻ at the chosen O's site, or within 2.5 Å of it. At −1, r²SCAN searched for a form that traps two further electrons on metals, of which one lies within 4.2 Å of that site or of the ion. Where there is none, or the level (+1/−1) lies over the conduction edge, it's a shallow donor as far as this search shows, and any such trap is at most metastable. Its starts had the ion at or beside its site, so that form and level are for an ion that has had no time to diffuse away. Parting into a neutral vacancy and a distant ion is often lower, and is estimated apart, where both were calculated. That adds the vacancy's formation energy to that of the added ion that is its cell's lowest in r²SCAN, with no interaction or barrier. Charge 0 wasn't searched, since all three traps of one electron that we tested gave it to the band in a larger cell. A hop moves the defect by over 1.5 Å, or changes which anions are bonded to each other. It keeps its charge all the way, and in r²SCAN has a barrier back of at least 0.15 eV. Ways on which the charge leaves for a band weren't aimed at, and don't count. A move of under 2.5 Å counts only if the ion both loses a metal and gains one. Changing places with an O was hardly searched. A hop may only cross the void that it's in, and leaving that can take several times as much, so the lowest doesn't show how mobile it is. Its hops were aimed at places between the film's atoms. Most leave its own site vacant, though an O may move in. Those by way of a second vacancy, which may be far lower, weren't searched. A hop's barrier is r²SCAN's highest saddle over the start, with no zero-point energy or correction for images. Where it has several, those within 0.1 eV of that one were tested too, and some lower ones, as where its prefactor is large. Its rate adds the waiting time over any of them that lengthens the wait by a quarter or more in some method. An untested one may still be the slowest. A rate is along that one way, and counts no time in any minimum but the start. A hop's end may fall further. A single hop may be undone, so these aren't the activation energies of diffusion. Climbing-image nudged elastic bands (NEBs) ran towards the likeliest neighbouring minima. A saddle was sought at each hump, and any that converged was relaxed down both sides, until saddles, or NEBs with no hump, joined the two ends, or a few rounds had run. The lowest hops found are given, with each sort of end in turn. Rates are from harmonic transition-state theory with quantum modes and no thermal expansion, times Skodje and Truhlar's tunnelling factor for a parabolic barrier. A prefactor is one saddle's rate divided by exp(−barrier/kT), so it includes the zero-point energy, which the barrier leaves out. Every method's rate has r²SCAN's prefactor, in which any other mode within 15 cm⁻¹ of zero counts as 15. The modes are the whole cell's, at the lower cutoff. Structures and charges are r²SCAN's. A way that was still unjoined after a few rounds of NEBs was dropped, unless those put it under every joined hop, in which case more were run. In, Ga and Zn count as bonded to O, F or N within 2.65, 2.35 and 2.5 Å, and to Cl within 0.35 more. Two anions are bonded within 2.1 Å, or 2.3 with Cl. A metal's count of O leaves out an added O₂. Its bond to O is broken or made if it passes that length by 0.15 Å on both sides.", "film's_making": "The film is modelled by 8 cubic, periodic and stoichiometric cells of 180 atoms, with no surface and no hydrogen of their own. A learned potential cooled each from a melt, at 10 K/ps from 1,900 to 700 K, at no pressure. r²SCAN relaxed the cells to zero pressure, though a cube keeps a shear stress of about 1 GPa, and aged them: it put a vacancy (neutral, and +2) or a proton at each O, or a hydride beside each metal atom, relaxed, undid that and relaxed again, and kept any form that was over 0.04 eV lower with no O–O or metal–metal bond. A wider search can still find lower ones. A sputtered or ALD film isn't made so, and its structure may differ.", "known_errors": "At 14 sites of seven such defects in two compositions, r²SCAN's search was repeated with about twice the starts and paths. Two, of F and Cl in an O's place, found lower starts and hadn't ended. Of the others' 14 lowest barriers, eight stayed within 0.05 eV, and six fell, by 3 to 23%, so a lower hop is often missed. Converged again in cells four times as large, in r²SCAN at the lower cutoff, 13 barriers moved by 0.06 eV (root mean square; 4% of their mean), and one of them by about 20%. Another, which moves 26 atoms, didn't converge there. At the same structures, 94 r²SCAN barriers, none of them O₂'s, differed in VASP by 0.05 eV (root mean square; 4% of their mean), and the oxide ion's by 9%. Against the RPA at the same structures, 131 barriers of F, Cl, N₂ and the oxide ion differed by 8% in r²SCAN, 4% in HSE06, 5% in DD-PBE0 and 14% in HISS (root mean squares, over their mean of 1.3 eV). These defects' prefactors weren't tested, and nor was the harmonic approximation.", "lab_check": "We know of no measured barrier or rate that is surely this defect's, so these values are unchecked.", "cell": {"atoms": "In36 Ga36 O108", "side_Å": 13.14, "film's_density_g/cm³": 6.02}, "site": "cell 1, site 124 (InGa2), an O that was chosen at random, apart from its cell's others", "charges": [{"charge": "+1", "start": {"it_is": "a fluoride ion", "its_anions": [{"atom": "F", "its_metals_(and_how_many_O_each_has)": "Ga at 1.92 Å (4 O), In at 2.19 Å (5 O)", "Bader_charge_e": -0.8}]}, "search": "36 relaxations at neighbouring places, 38 NEBs and 36 saddles, some of which may be the same", "hops": [{"hop": "F changes places with an O", "its_move_Å": 3.15, "its_metals": {"kept": "none", "lost": "InGa", "gained": "InGa"}, "from_its_site_at_the_start_and_the_end_Å": [0.7, 3.2], "an_O_ends_within_1_Å_of_where_it_was": true, "saddles_on_the_way": 2, "film's_change": {"furthest_move": "F by 3.15 Å", "move_over_0.5_Å": "1 F and 2 O", "bonds_broken": "2 In–O and 1 Ga–O", "bonds_made": "3 In–O"}, "saddle": {"its_unstable_mode_moves_most": "F", "its_anions": [{"atom": "F", "its_metals_(and_how_many_O_each_has)": "Ga at 1.90 Å (4 O), In at 2.39 Å (5 O)", "Bader_charge_e": -0.8}], "atoms_within_3.5_Å_of_the_moving_F_xyz": "F 0.00 0.00 0.00; Ga -1.75 0.73 0.07; In 1.35 1.53 1.25; O -0.66 2.36 0.57; O 2.45 -0.16 0.59; O -2.35 -1.04 0.76; O -1.89 0.80 -1.78; Ga -1.26 -2.00 1.94; O -0.54 -2.83 -1.04; O 0.47 -2.51 1.70; Ga 1.96 -1.38 1.92; In -0.10 1.02 -2.92; O 1.34 0.09 2.95; Ga 0.21 -2.17 -2.54; Ga 3.07 -1.12 -0.85", "imaginary_wavenumber_cm⁻¹": 81}, "end": {"it_is": "a fluoride ion", "its_anions": [{"atom": "F", "its_metals_(and_how_many_O_each_has)": "Ga at 1.90 Å (4 O), In at 2.10 Å (4 O)", "Bader_charge_e": -0.77}]}, "end_over_the_start_eV": {"r²SCAN": -0.41, "HSE06": -0.37, "DD-PBE0": -0.37, "HISS": -0.35, "HSE06, relaxed": -0.37}, "barrier_eV": {"r²SCAN": 1.43, "HSE06": 1.46, "DD-PBE0": 1.47, "HISS": 1.53, "HSE06, relaxed": 1.47}, "barrier's_range_across_methods": {"eV": 0.09, "percent_of_their_mean": 6}, "zero-point_change_eV": -0.02, "rates": {"100 °C": {"prefactor_THz": 44.0, "log10_of_the_rate_per_second": {"r²SCAN": -5.7, "HSE06": -6.1, "DD-PBE0": -6.2, "HISS": -7.0, "HSE06, relaxed": -6.1}, "range_in_decades": 1.2}, "250 °C": {"prefactor_THz": 44.0, "log10_of_the_rate_per_second": {"r²SCAN": -0.2, "HSE06": -0.4, "DD-PBE0": -0.5, "HISS": -1.0, "HSE06, relaxed": -0.5}, "range_in_decades": 0.9}, "400 °C": {"prefactor_THz": 45.0, "log10_of_the_rate_per_second": {"r²SCAN": 2.9, "HSE06": 2.7, "DD-PBE0": 2.6, "HISS": 2.2, "HSE06, relaxed": 2.7}, "range_in_decades": 0.7}}}], "barriers_of_the_other_hops_that_were_found,_in_r²SCAN_at_the_lower_cutoff_eV": [1.48, 1.59, 1.98, 2.02, 2.38], "notes": ["While its hops were searched, it settled 0.05 eV under the first search's lowest form, in r²SCAN, and they start from there.", "r²SCAN's search also met a minimum 0.82 eV under the start, with the defect 2.7 Å away and 5 of the atoms moved by over 0.5 Å."]}], "note_on_the_runs": "A run of rough relaxations has up to four, with the time of all and the steps of the longest.", "run_times": ["rough r²SCAN relaxations of a search, in our DFT code, 10 runs (180 atoms): 513 to 3,019 s each on 4 vCPUs (AMD EPYC, Intel Xeon).", "rough r²SCAN bands, with their saddles and descents, in our DFT code, 38 runs (180 atoms): 249 to 8,543 s each on 4 vCPUs (AMD EPYC, Intel Xeon).", "r²SCAN saddle search and single point, in our DFT code (180 atoms): 231 s on 8 vCPUs (AMD EPYC).", "single points in HSE06, DD-PBE0, HISS, with the search for lower states, in our DFT code, 2 runs (180 atoms): 41 to 45 s each on one H100.", "HSE06 saddle search and single point, in our DFT code (180 atoms): 33 s on one H100.", "r²SCAN relaxation and single point, in our DFT code (180 atoms): 459 s on 8 vCPUs (Intel Xeon).", "HSE06 relaxation and single point, in our DFT code (180 atoms): 23 s on one H100.", "the whole cell's rough r²SCAN force constants, by finite differences, in our DFT code, 2 runs (180 atoms): 242 to 243 s each on one H100."]}